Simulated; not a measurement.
{"material": "P-3m1 CaMg₂N₂(0001) on P-3m1 CaMg₂Sb₂(0001)", "family": "junctions of semiconductors and insulators", "design": {"substrate": "CaMg2Sb2", "film": "CaMg2N2", "fit": 1}, "method": "One abrupt interface between two stoichiometric slabs in vacuum, at 0 K, with the film strained to the substrate. Indices are on the axes of each space group's standard setting. Each crystal was relaxed beforehand in r²SCAN+rVV10 in VASP. The learned potential PET-MAD ranked its faces and endings, and with D3 chose the arrangement, and but for magnetic metals and some other magnets set the film's thinning and inner displacements and each slab's far face, which DFT holds as they are. r²SCAN+rVV10 in our DFT code (PAW, 480 eV, dipole correction) relaxed up to 6 Å on each side of the interface, and the same atoms of each slab alone, for up to three pairs of endings. The values are those of the pair with the highest work of separation less the cost of its two cuts, which is the potential's less what the bare slabs gain in DFT. Band edges are those of the unstrained bulk crystals in HSE06, plus any spin–orbit shift from r²SCAN in VASP, lined up by the atoms' potentials in each slab's middle, and followed to the interface along any field there.", "check_against_measurements": {"summary": "The valence offsets were compared with published measurements on 103 pairs, whatever face was measured, and the conduction offsets on 40, many of them derived from measured gaps. They were 0.91 and 0.93 eV off (root mean square). Half of the valence offsets were within 0.38 eV, but 19 missed by over 1 eV, and the worst by 3.9 eV. Sorted afterwards, those with a face that is said to be made neutral by a partly filled plane, or with a warning of a field, did no better than predicting no change, and those with a gap of over 6 eV were about 1.2 eV off. The work and the dipole are unchecked. About a fifth of the library was added after this comparison: most of its magnets, ordered alloys and semimetals, every crystal of over 24 atoms, and those with Pr, Nd or a noble gas.", "properties": {"valence offset": {"bar": "missed, with a mean error in a change of 0.92 eV, against a bar of 0.35 and 1.76 for predicting no change", "least_change_taken_as_resolved": "0.95 eV"}, "conduction offset": {"bar": "missed, with a mean error in a change of 0.70 eV, against a bar of 0.35 and 1.42 for predicting no change", "least_change_taken_as_resolved": "0.95 eV"}}}, "warnings": ["Nothing tests how far the two crystals would react in time, or whether this interface could be grown. Other faces, endings or oxygen contents can give very different values."], "substrate": {"formula": "CaMg2Sb2", "space_group": "P-3m1", "lattice_lengths_A": [4.652, 4.652, 7.538], "face": "(0001)", "cells_in_the_ending": 1, "outer_planes_before_relaxing": "Mg, Sb at 0.9 Å, Ca at 2.8 Å", "on_the_relaxed_bare_face": "each element's outermost atom lies at a depth of 0.0 Å for Mg, 0.6 Å for Sb and 2.6 Å for Ca", "hse06_gap_eV": 1.17, "r2scan_rvv10_gap_without_spin_orbit_coupling_eV": 1.15, "spin_orbit_coupling_included": true, "bare_ionisation_energy_eV": 3.88, "bare_electron_affinity_eV": 2.7}, "film": {"formula": "CaMg2N2", "space_group": "P-3m1", "lattice_lengths_A": [3.523, 3.523, 6.041], "face": "(0001)", "cells_in_the_ending": 1, "outer_planes_before_relaxing": "Mg, N at 0.6 Å, Ca at 2.2 Å", "on_the_relaxed_bare_face": "each element's outermost atom lies at a depth of 0.0 Å for Mg, 0.6 Å for N and 2.2 Å for Ca", "note": "The lattice lengths are the unstrained crystal's, and the bare levels the strained film's.", "hse06_gap_eV": 3.31, "r2scan_rvv10_gap_without_spin_orbit_coupling_eV": 2.78, "spin_orbit_coupling_included": false, "bare_ionisation_energy_eV": 3.76, "bare_electron_affinity_eV": 0.45}, "fit": "7 cells of CaMg₂N₂(0001) on 4 of CaMg₂Sb₂(0001), with [41-50] along [11-20], in 75.0 Å² and 165 atoms; the film is strained by −0.2% and −0.2% in the plane and +0.2% along its normal", "values": {"valence_offset_eV": -0.95, "conduction_offset_eV": 1.18, "work_of_separation_J_per_m2": 0.91, "shortest_distance_across_A": 2.13, "interface_dipole_eV": -1.07, "alignment": "straddling (type I), with the lower conduction edge in CaMg₂Sb₂ and the higher valence edge in CaMg₂Sb₂"}, "standard_errors": {}, "definitions": {"valence_offset_eV": "The film's valence edge less the substrate's.", "conduction_offset_eV": "The film's conduction edge less the substrate's.", "work_of_separation_J_per_m2": "The energy to part the interface into two relaxed slabs, with the film still strained.", "shortest_distance_across_A": "The shortest distance between an atom of the substrate and one of the film.", "interface_dipole_eV": "How far joining raises the film's levels against the substrate's, from where a common vacuum level puts them."}, "search": ["the learned potential PET-MAD, with D3's dispersion, relaxed 32 placings, and has a work of separation of 1.09 J/m² for this one", "CaMg₂Sb₂ ends, before relaxing and in one cell of its face, in Mg, Sb at 0.9 Å, Ca at 2.8 Å", "CaMg₂N₂ ends, before relaxing and in one cell of its face, in Mg, N at 0.6 Å, Ca at 2.2 Å"], "other_endings": [], "bonding": "shortest distance across 2.13 Å (N–Mg, the film's atom first); contacts within 1.17 times their covalent radii and 0.7 Å of both atoms' shortest: N–Mg 4.0 per nm² at 2.13 Å, Mg–Mg 4.0 per nm² at 2.72 Å, Mg–Sb 5.3 per nm² at 3.09–3.12 Å", "structure": {"cell_A": [[9.304, 0.0, 0.0], [-4.652, 8.057, 0.0], [0.0, 0.0, 53.76]], "symbols": "Mg Sb Ca Sb Mg Mg Sb Ca Sb Mg Mg Sb Ca Sb Mg Mg Sb Ca Sb Mg Mg Sb Ca Sb Mg Mg Sb Ca Sb Mg Mg Sb Ca Sb Mg Mg Sb Ca Sb Mg Mg Sb Ca Sb Mg Mg Sb Ca Sb Mg Mg Sb Ca Sb Mg Mg Sb Ca Sb Mg Mg N Ca N Mg Mg N Ca N Mg Mg N Ca N Mg Mg N Ca N Mg Mg N Ca N Mg Mg N Ca N Mg Mg N Ca N Mg Mg N Ca N Mg Mg N Ca N Mg Mg N Ca N Mg Mg N Ca N Mg Mg N Ca N Mg Mg N Ca N Mg Mg N Ca N Mg Mg N Ca N Mg Mg N Ca N Mg Mg N Ca N Mg Mg N Ca N Mg Mg N Ca N Mg Mg N Ca N Mg Mg N Ca N Mg", "substrate_atoms": 60, "positions_from_the_learned_potential_A": [[2.32, 1.35, 7.41], [-0.0, 2.69, 8.0], [0.0, 0.0, 9.96], [2.33, 1.34, 11.79], [0.0, 2.69, 12.71], [2.33, 1.34, 14.69], [0.0, 2.69, 15.62], [0.0, 0.0, 17.47], [2.33, 1.34, 19.32], [0.0, 2.69, 20.25], [2.33, 1.34, 22.23], [-0.02, 2.69, 23.14], [0.03, 0.01, 24.92], [2.32, 1.35, 26.54], [0.04, 2.07, 27.91], [-0.0, 5.38, 7.41], [-2.33, 6.72, 8.0], [-2.32, 4.03, 9.96], [0.0, 5.37, 11.79], [-2.33, 6.71, 12.71], [0.0, 5.37, 14.69], [-2.33, 6.71, 15.62], [-2.33, 4.03, 17.47], [0.0, 5.37, 19.32], [-2.33, 6.71, 20.25], [0.0, 5.37, 22.23], [-2.33, 6.7, 23.14], [6.98, 4.02, 25.09], [0.05, 5.13, 27.03], [-1.81, 7.08, 27.9], [6.97, 1.35, 7.41], [4.65, 2.69, 8.0], [4.66, 0.0, 9.96], [6.98, 1.34, 11.79], [4.65, 2.69, 12.71], [6.98, 1.34, 14.69], [4.65, 2.69, 15.62], [4.65, -0.0, 17.47], [6.98, 1.34, 19.32], [4.65, 2.69, 20.25], [6.98, 1.34, 22.23], [4.67, 2.7, 23.14], [4.63, 0.02, 24.92], [6.74, 1.42, 27.03], [4.08, 2.96, 27.91], [4.65, 5.38, 7.41], [2.32, 6.72, 8.0], [2.33, 4.03, 9.96], [4.65, 5.37, 11.79], [2.33, 6.71, 12.71], [4.65, 5.37, 14.69], [2.33, 6.71, 15.62], [2.33, 4.03, 17.47], [4.65, 5.37, 19.32], [2.33, 6.71, 20.25], [4.65, 5.37, 22.23], [2.32, 6.71, 23.2], [2.32, 4.0, 24.92], [4.84, 5.54, 27.03], [2.32, 6.71, 27.04], [4.32, 6.34, 46.35], [-2.99, 5.96, 45.76], [-3.66, 7.89, 44.16], [4.32, 6.35, 42.53], [-2.99, 5.96, 41.98], [4.32, 6.35, 40.29], [-2.99, 5.96, 39.73], [-3.66, 7.88, 38.11], [4.32, 6.35, 36.49], [-2.99, 5.96, 35.93], [4.31, 6.34, 34.24], [-2.99, 5.98, 33.68], [-3.69, 7.82, 32.04], [4.27, 6.37, 30.7], [-3.22, 5.77, 29.84], [1.0, 5.19, 46.35], [2.99, 4.81, 45.76], [2.32, 6.74, 44.16], [0.99, 5.2, 42.53], [2.99, 4.81, 41.98], [0.99, 5.2, 40.29], [2.99, 4.81, 39.73], [2.32, 6.73, 38.11], [0.99, 5.2, 36.49], [2.99, 4.81, 35.93], [0.99, 5.2, 34.24], [2.99, 4.78, 33.72], [2.32, 6.73, 32.13], [1.03, 5.22, 30.71], [2.98, 4.92, 29.84], [3.65, 2.89, 46.35], [5.65, 2.51, 45.76], [4.98, 4.43, 44.16], [3.65, 2.89, 42.53], [5.65, 2.51, 41.98], [3.65, 2.89, 40.29], [5.65, 2.51, 39.73], [4.98, 4.43, 38.11], [3.65, 2.89, 36.49], [5.65, 2.51, 35.93], [3.64, 2.89, 34.24], [5.63, 2.51, 33.69], [4.99, 4.42, 32.1], [3.77, 2.89, 30.01], [5.92, 2.41, 29.84], [-2.33, 4.04, 46.35], [-0.33, 3.66, 45.76], [-1.0, 5.58, 44.16], [-2.33, 4.04, 42.53], [-0.34, 3.66, 41.98], [-2.33, 4.04, 40.29], [-0.33, 3.66, 39.73], [-1.0, 5.58, 38.11], [-2.33, 4.04, 36.49], [-0.33, 3.66, 35.93], [-2.33, 4.04, 34.24], [-0.33, 3.65, 33.69], [-1.02, 5.57, 32.09], [-2.33, 4.04, 30.67], [-0.39, 3.95, 29.84], [0.33, 1.74, 46.35], [2.33, 1.36, 45.76], [1.66, 3.28, 44.16], [0.33, 1.74, 42.53], [2.32, 1.36, 41.98], [0.33, 1.74, 40.29], [2.32, 1.36, 39.73], [1.66, 3.28, 38.11], [0.33, 1.74, 36.49], [2.32, 1.36, 35.93], [0.34, 1.74, 34.24], [2.32, 1.36, 33.61], [1.63, 3.33, 32.05], [0.27, 1.84, 30.01], [2.32, 1.35, 29.62], [-1.66, 7.5, 46.35], [0.33, 7.11, 45.76], [4.32, 0.98, 44.16], [-1.66, 7.5, 42.53], [0.33, 7.11, 41.98], [-1.66, 7.5, 40.29], [0.33, 7.11, 39.73], [4.32, 0.98, 38.11], [-1.66, 7.5, 36.49], [0.33, 7.11, 35.93], [-1.67, 7.51, 34.24], [0.3, 7.13, 33.72], [4.39, 0.98, 32.05], [-1.72, 7.39, 30.01], [0.43, 7.06, 29.84], [6.31, 0.59, 46.35], [8.31, 0.21, 45.76], [7.64, 2.13, 44.16], [6.31, 0.59, 42.53], [8.3, 0.21, 41.98], [6.31, 0.59, 40.29], [8.3, 0.21, 39.73], [7.64, 2.13, 38.11], [6.31, 0.59, 36.49], [8.3, 0.21, 35.93], [6.32, 0.59, 34.24], [8.33, 0.22, 33.72], [7.65, 2.14, 32.1], [6.31, 0.55, 30.71], [8.2, 0.14, 29.84]], "relaxed_positions_A": [[2.32, 1.35, 7.41], [-0.0, 2.69, 8.0], [0.0, 0.0, 9.96], [2.33, 1.34, 11.79], [0.0, 2.69, 12.71], [2.33, 1.34, 14.69], [0.0, 2.69, 15.62], [0.0, 0.0, 17.47], [2.33, 1.34, 19.32], [0.0, 2.69, 20.25], [2.33, 1.34, 22.23], [-0.02, 2.69, 23.13], [0.03, 0.01, 24.93], [2.32, 1.35, 26.55], [0.04, 2.08, 27.92], [-0.0, 5.38, 7.41], [-2.33, 6.72, 8.0], [-2.32, 4.03, 9.96], [0.0, 5.37, 11.79], [-2.33, 6.71, 12.71], [0.0, 5.37, 14.69], [-2.33, 6.71, 15.62], [-2.33, 4.03, 17.47], [0.0, 5.37, 19.32], [-2.33, 6.71, 20.25], [0.0, 5.37, 22.23], [-2.32, 6.7, 23.13], [6.98, 4.03, 25.09], [0.05, 5.13, 27.01], [-1.81, 7.07, 27.92], [6.97, 1.35, 7.41], [4.65, 2.69, 8.0], [4.66, 0.0, 9.96], [6.98, 1.34, 11.79], [4.65, 2.69, 12.71], [6.98, 1.34, 14.69], [4.65, 2.69, 15.62], [4.65, 0.0, 17.47], [6.98, 1.34, 19.32], [4.65, 2.69, 20.25], [6.98, 1.34, 22.23], [4.66, 2.7, 23.13], [4.62, 0.02, 24.93], [6.73, 1.42, 27.02], [4.09, 2.97, 27.92], [4.65, 5.38, 7.41], [2.32, 6.72, 8.0], [2.33, 4.03, 9.96], [4.65, 5.37, 11.79], [2.33, 6.71, 12.71], [4.65, 5.37, 14.69], [2.33, 6.71, 15.62], [2.33, 4.03, 17.47], [4.65, 5.37, 19.32], [2.33, 6.71, 20.25], [4.65, 5.37, 22.23], [2.33, 6.72, 23.19], [2.32, 4.0, 24.92], [4.84, 5.54, 27.02], [2.33, 6.72, 27.06], [4.32, 6.34, 46.39], [-2.99, 5.96, 45.8], [-3.66, 7.88, 44.19], [4.32, 6.34, 42.57], [-2.99, 5.96, 42.02], [4.32, 6.34, 40.33], [-2.99, 5.96, 39.77], [-3.66, 7.88, 38.15], [4.32, 6.34, 36.53], [-2.99, 5.96, 35.97], [4.32, 6.34, 34.27], [-2.99, 5.97, 33.7], [-3.68, 7.82, 32.07], [4.27, 6.36, 30.72], [-3.22, 5.77, 29.86], [0.99, 5.19, 46.39], [2.99, 4.81, 45.8], [2.32, 6.73, 44.19], [0.99, 5.19, 42.57], [2.99, 4.81, 42.02], [0.99, 5.19, 40.33], [2.99, 4.81, 39.77], [2.32, 6.73, 38.15], [0.99, 5.19, 36.53], [2.99, 4.81, 35.97], [0.99, 5.19, 34.27], [2.99, 4.78, 33.73], [2.32, 6.73, 32.15], [1.03, 5.22, 30.72], [2.98, 4.92, 29.87], [3.65, 2.89, 46.39], [5.65, 2.51, 45.8], [4.98, 4.43, 44.19], [3.65, 2.89, 42.57], [5.65, 2.51, 42.02], [3.65, 2.89, 40.33], [5.65, 2.51, 39.77], [4.98, 4.43, 38.15], [3.65, 2.89, 36.53], [5.65, 2.51, 35.97], [3.64, 2.88, 34.27], [5.63, 2.51, 33.7], [4.99, 4.42, 32.12], [3.77, 2.9, 30.02], [5.92, 2.41, 29.86], [-2.33, 4.04, 46.39], [-0.33, 3.66, 45.8], [-1.0, 5.58, 44.19], [-2.33, 4.04, 42.57], [-0.34, 3.66, 42.02], [-2.33, 4.04, 40.33], [-0.34, 3.66, 39.77], [-1.0, 5.58, 38.15], [-2.33, 4.04, 36.53], [-0.34, 3.66, 35.97], [-2.33, 4.04, 34.26], [-0.33, 3.65, 33.7], [-1.01, 5.57, 32.12], [-2.33, 4.04, 30.68], [-0.39, 3.94, 29.86], [0.33, 1.74, 46.39], [2.32, 1.36, 45.8], [1.66, 3.28, 44.19], [0.33, 1.74, 42.57], [2.32, 1.36, 42.02], [0.33, 1.74, 40.33], [2.32, 1.36, 39.77], [1.66, 3.28, 38.15], [0.33, 1.74, 36.53], [2.32, 1.36, 35.97], [0.34, 1.74, 34.27], [2.32, 1.36, 33.63], [1.62, 3.32, 32.07], [0.26, 1.84, 30.02], [2.32, 1.35, 29.64], [-1.66, 7.49, 46.39], [0.33, 7.11, 45.8], [4.32, 0.98, 44.19], [-1.66, 7.5, 42.57], [0.33, 7.11, 42.02], [-1.66, 7.5, 40.33], [0.33, 7.11, 39.77], [4.32, 0.97, 38.15], [-1.66, 7.5, 36.53], [0.33, 7.11, 35.97], [-1.67, 7.51, 34.27], [0.31, 7.13, 33.73], [4.38, 0.98, 32.07], [-1.72, 7.39, 30.02], [0.43, 7.06, 29.87], [6.31, 0.59, 46.39], [8.31, 0.2, 45.8], [7.64, 2.13, 44.19], [6.31, 0.59, 42.57], [8.3, 0.21, 42.02], [6.31, 0.59, 40.33], [8.3, 0.21, 39.77], [7.64, 2.12, 38.15], [6.31, 0.59, 36.53], [8.3, 0.21, 35.97], [6.31, 0.59, 34.27], [8.33, 0.22, 33.73], [7.64, 2.14, 32.12], [6.32, 0.54, 30.73], [8.21, 0.14, 29.87]], "largest_force_eV_per_A": 0.043}, "run_times": ["structure search with the learned potential PET-MAD and D3 (165 atoms): 296 s on 16 vCPUs (AMD EPYC).", "r²SCAN+rVV10 potentials and edges of a bulk crystal in our DFT code, 2 runs (5 atoms): 5 to 6 s each on 16 vCPUs (AMD EPYC, Intel Xeon).", "HSE06 band edges of a bulk crystal in our DFT code, 2 runs (5 atoms): 5 to 7 s each on 16 vCPUs (AMD EPYC).", "r²SCAN+rVV10 relaxation of a slab in our DFT code, 3 runs (60 to 165 atoms): 24 to 455 s each on 16 vCPUs (AMD EPYC, Intel Xeon).", "r²SCAN+rVV10 single point of a slab in our DFT code, 3 runs (60 to 165 atoms): 42 to 517 s each on 16 vCPUs (AMD EPYC, Intel Xeon)."]}